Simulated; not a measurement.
{"series": "Reactions at a model of an oxygen vacancy, which is an Si–Si bond (silica, as Si(OH)3(Si(OH)3)), at its Si–Si(OH)3: exchange", "what_changes": "the molecule", "about": "These values are gathered from the members' own records, and the series may have further members that aren't given here. A pair of members is compared in the methods that have both. The methods disagree on it if two put it in opposite orders, each by more than any stated margin, and it's otherwise too close to tell if one is within that margin. Signs are counted likewise. A percentage is null where the mean size is within the margin. Agreement between methods doesn't show that they're right.", "quantities": [{"quantity": "the reaction's enthalpy at 298 K, in kJ/mol", "methods_and_checks": ["Single points in def2-TZVPD in PySCF, on ωB97X-D3(BJ) structures (or in a few cases ωB97X-V's) that the learned potential OrbMol-v2 proposed, with harmonic thermal terms. Each is one reaction of free molecules in the gas, which was listed by rule, and the pair may react faster in another way. Against measurements on small molecules, ωB97M-V missed three of our five marks. Its reaction enthalpies are off by 7 kJ/mol on average (8%) in 27 cases with no transition metal, which passed, and by 20 (24%) in 14 with one, which missed. Its 16 rates of abstraction are off threefold on average, which passed. Its 12 other rates are off twentyfold, and their changes between like cases by 106%, which missed. The worst are its only two of transition metals: Ti(NMe2)4 with NH3 is ten million times too slow, for no known reason, and Fe(CO)4 with H2, which changes spin, 20,000 times too fast. Its 20 activation energies are off by 7 kJ/mol (42%), which missed. In that order CCSD(T), which lacks that Ti case, is off by 6%, 16%, elevenfold, eightfold and 21%. Four more cases have no calculated rate. Nearly all the rates are of silanes and germanes, and none is of Mo, W, Ru, Rh or Ir, nor of an exchange between centres, a silylation, an addition to an oxo or a transfer of O. The second reactant is a small molecule that stands for one site of a surface, and its other groups only cap the bonds that would go on into the solid. It's free in the gas, so it lacks the solid's stiffness, crowding and neighbouring sites, and a cap that bends round and binds can set a value or a trend. Each molecule is taken as a monomer, though some dimerise, as many of Al's do. No site's model was checked against a measurement on a surface. So a small difference between two sites may be chance."], "members": [{"member": "Al(CH3)3 + Si(OH)3(Si(OH)3) → Al(Si(OH)3)(CH3)2 + Si(OH)3(CH3)", "note": "The pair has a bound form at -145 kJ/mol in ωB97M-V, far under both the free reactants and the products. Unless only a cap holds that, the molecule may stay on the site instead, or react in another way.", "ωB97M-V": -6.8, "PW6B95-D3(BJ)": -7.6, "PBE0-D3(BJ)": -8.6, "r²SCAN-D4": -4.9}, {"member": "Al(CH3CH(CH3)O)(CH3)2 + Si(OH)3(Si(OH)3) → Al(CH3CH(CH3)O)(Si(OH)3)(CH3) + Si(OH)3(CH3)", "note": "The pair has a bound form at -145 kJ/mol in ωB97M-V, far under both the free reactants and the products. Unless only a cap holds that, the molecule may stay on the site instead, or react in another way. Its own record has other doubts.", "ωB97M-V": -9.6, "PW6B95-D3(BJ)": -10.3, "r²SCAN-D4": -8.2}, {"member": "Al(CH3CH(CH3)O)(CH3)2 + Si(OH)3(Si(OH)3) → Al(Si(OH)3)(CH3)2 + Si(OH)3(OCH(CH3)2)", "note": "The pair has a bound form at -119 kJ/mol in ωB97M-V, far under both the free reactants and the products. Unless only a cap holds that, the molecule may stay on the site instead, or react in another way. Its own record has other doubts.", "ωB97M-V": 22.6, "PW6B95-D3(BJ)": 22.0, "PBE0-D3(BJ)": 21.6, "r²SCAN-D4": 26.1}, {"member": "C6H5NH2 + Si(OH)3(Si(OH)3) → SiH(OH)3 + Si(OH)3(NHC6H5)", "note": "Its own record has doubts.", "ωB97M-V": -99.0, "PW6B95-D3(BJ)": -91.4, "PBE0-D3(BJ)": -83.5, "r²SCAN-D4": -92.5}, {"member": "CH3C(O)OH + Si(OH)3(Si(OH)3) → SiH(OH)3 + Si(OH)3(OC(O)(CH3))", "ωB97M-V": -138.2, "PBE0-D3(BJ)": -118.5, "r²SCAN-D4": -133.2}, {"member": "CH3CH2OH + Si(OH)3(Si(OH)3) → SiH(OH)3 + Si(OH)3(OCH2CH3)", "ωB97M-V": -144.2, "PW6B95-D3(BJ)": -136.3, "PBE0-D3(BJ)": -125.2, "r²SCAN-D4": -139.0}, {"member": "CH3CH2SH + Si(OH)3(Si(OH)3) → SiH(OH)3 + Si(OH)3(SCH2CH3)", "ωB97M-V": -83.6, "PW6B95-D3(BJ)": -79.0, "PBE0-D3(BJ)": -74.6, "r²SCAN-D4": -81.3}, {"member": "CoCp(CO)2 + Si(OH)3(Si(OH)3) → Co(Si(OH)3)(CO)2 + Si(OH)3(cyclo[CHCHCHCHCH]) (Cp is cyclopentadienyl, C5H5) (Co(Si(OH)3)(CO)2 as a triplet)", "note": "Its own record has doubts.", "ωB97M-V": 144.1, "PW6B95-D3(BJ)": 158.4, "PBE0-D3(BJ)": 149.7, "r²SCAN-D4": 188.4}, {"member": "CoCp2 + Si(OH)3(Si(OH)3) → Co(Si(OH)3)Cp + Si(OH)3(cyclo[CHCHCHCHCH]) (Cp is cyclopentadienyl, C5H5) (Co(Si(OH)3)Cp as a quartet)", "note": "Its own record has doubts.", "ωB97M-V": 102.0, "PW6B95-D3(BJ)": 122.3, "PBE0-D3(BJ)": 103.4, "r²SCAN-D4": 150.6}, {"member": "H2O + Si(OH)3(Si(OH)3) → SiH(OH)3 + Si(OH)4", "ωB97M-V": -140.8, "PW6B95-D3(BJ)": -133.6, "PBE0-D3(BJ)": -122.7, "r²SCAN-D4": -136.7}, {"member": "HCl + Si(OH)3(Si(OH)3) → SiH(OH)3 + SiCl(OH)3", "ωB97M-V": -124.9, "PW6B95-D3(BJ)": -119.2, "PBE0-D3(BJ)": -112.5, "r²SCAN-D4": -122.3}, {"member": "HF + Si(OH)3(Si(OH)3) → SiH(OH)3 + SiF(OH)3", "ωB97M-V": -179.3, "PW6B95-D3(BJ)": -173.1, "PBE0-D3(BJ)": -160.0, "r²SCAN-D4": -177.8}, {"member": "HN(CH3)2 + Si(OH)3(Si(OH)3) → SiH(OH)3 + Si(OH)3(N(CH3)2)", "ωB97M-V": -96.9, "PW6B95-D3(BJ)": -88.3, "PBE0-D3(BJ)": -80.7, "r²SCAN-D4": -89.3}, {"member": "Hf(CH3)2Cp2 + Si(OH)3(Si(OH)3) → Hf(Si(OH)3)(CH3)2Cp + Si(OH)3(cyclo[CHCHCHCHCH]) (Cp is cyclopentadienyl, C5H5)", "note": "In the product the new group has bent back and binds the metal again (Hf–O 2.25 Å, order 0.38), which lowers its enthalpy and entropy. A surface may not allow that, unless it's by a neighbouring group of the site itself. Its own record has other doubts.", "ωB97M-V": 153.6, "PW6B95-D3(BJ)": 165.6, "PBE0-D3(BJ)": 158.3, "r²SCAN-D4": 156.6}, {"member": "Hf(CH3)2Cp2 + Si(OH)3(Si(OH)3) → Hf(Si(OH)3)(CH3)Cp2 + Si(OH)3(CH3) (Cp is cyclopentadienyl, C5H5)", "ωB97M-V": -48.8, "PW6B95-D3(BJ)": -47.1, "PBE0-D3(BJ)": -46.0, "r²SCAN-D4": -39.0}, {"member": "Hf(CH3O)3Cp + Si(OH)3(Si(OH)3) → Hf(Si(OH)3)(CH3O)3 + Si(OH)3(cyclo[CHCHCHCHCH]) (Cp is cyclopentadienyl, C5H5)", "note": "Its own record has doubts.", "ωB97M-V": 136.3, "PW6B95-D3(BJ)": 145.0, "PBE0-D3(BJ)": 136.0, "r²SCAN-D4": 140.0}, {"member": "HfCp2Cl2 + Si(OH)3(Si(OH)3) → Hf(Si(OH)3)Cp2Cl + SiCl(OH)3 (Cp is cyclopentadienyl, C5H5)", "ωB97M-V": 36.9, "PW6B95-D3(BJ)": 40.4, "PBE0-D3(BJ)": 41.2, "r²SCAN-D4": 45.1}, {"member": "HfI4 + Si(OH)3(Si(OH)3) → Hf(Si(OH)3)I3 + SiI(OH)3", "note": "The pair has a bound form at -133 kJ/mol in ωB97M-V, far under both the free reactants and the products. Unless only a cap holds that, the molecule may stay on the site instead, or react in another way. In the product the new group has bent back and binds the metal again (Hf–O 2.17 Å, order 0.51), which lowers its enthalpy and entropy. A surface may not allow that, unless it's by a neighbouring group of the site itself.", "ωB97M-V": 74.8, "PW6B95-D3(BJ)": 82.5, "PBE0-D3(BJ)": 85.5, "r²SCAN-D4": 86.3}, {"member": "Mo(MeCp)(CO)2(NO) + Si(OH)3(Si(OH)3) → Mo(Si(OH)3)(CO)2(NO) + Si(OH)3(cyclo[C(CH3)CHCHCHCH]) (MeCp is methylcyclopentadienyl, C6H7)", "note": "In the product the new group has bent back and binds the metal again (Mo–O 2.33 Å, order 0.27), which lowers its enthalpy and entropy. A surface may not allow that, unless it's by a neighbouring group of the site itself. Its own record has other doubts.", "ωB97M-V": 223.0, "PW6B95-D3(BJ)": 228.9, "PBE0-D3(BJ)": 229.5, "r²SCAN-D4": 225.4}, {"member": "MoCl5 + Si(OH)3(Si(OH)3) → Mo(Si(OH)3)Cl4 + SiCl(OH)3", "note": "In the product the new group has bent back and binds the metal again (Mo–O 2.38 Å, order 0.26), which lowers its enthalpy and entropy. A surface may not allow that, unless it's by a neighbouring group of the site itself. Its own record has other doubts.", "ωB97M-V": -129.8, "PW6B95-D3(BJ)": -111.4, "PBE0-D3(BJ)": -103.2, "r²SCAN-D4": -92.9}, {"member": "MoH2Cp2 + Si(OH)3(Si(OH)3) → MoH(Si(OH)3)Cp2 + SiH(OH)3 (Cp is cyclopentadienyl, C5H5)", "note": "Its own record has doubts.", "ωB97M-V": -62.8, "PW6B95-D3(BJ)": -60.0, "PBE0-D3(BJ)": -49.7, "r²SCAN-D4": -43.9}, {"member": "MoH2Cp2 + Si(OH)3(Si(OH)3) → MoH2(Si(OH)3)Cp + Si(OH)3(cyclo[CHCHCHCHCH]) (Cp is cyclopentadienyl, C5H5) (MoH2(Si(OH)3)Cp as a triplet)", "note": "In the product the new group has bent back and binds the metal again (Mo–O 2.29 Å, order 0.32), which lowers its enthalpy and entropy. A surface may not allow that, unless it's by a neighbouring group of the site itself. Its own record has other doubts.", "ωB97M-V": 194.6, "PW6B95-D3(BJ)": 220.3, "PBE0-D3(BJ)": 209.7, "r²SCAN-D4": 205.2}, {"member": "MoO2Br2 + Si(OH)3(Si(OH)3) → MoO2(Si(OH)3)Br + SiBr(OH)3", "note": "Its own record has doubts.", "ωB97M-V": -2.5, "PW6B95-D3(BJ)": 10.6, "PBE0-D3(BJ)": 11.8, "r²SCAN-D4": 17.8}, {"member": "MoOCl4 + Si(OH)3(Si(OH)3) → MoO(Si(OH)3)Cl3 + SiCl(OH)3", "note": "Its own record has doubts.", "ωB97M-V": -117.5, "PW6B95-D3(BJ)": -95.1, "PBE0-D3(BJ)": -88.9, "r²SCAN-D4": -72.9}, {"member": "MoOF4 + Si(OH)3(Si(OH)3) → MoO(Si(OH)3)F3 + SiF(OH)3", "ωB97M-V": -97.5, "PW6B95-D3(BJ)": -90.9, "PBE0-D3(BJ)": -78.8, "r²SCAN-D4": -67.2}, {"member": "NH3 + Si(OH)3(Si(OH)3) → SiH(OH)3 + Si(OH)3(NH2)", "note": "Its own record has doubts.", "ωB97M-V": -95.9, "PW6B95-D3(BJ)": -87.4, "PBE0-D3(BJ)": -79.8, "r²SCAN-D4": -89.1}, {"member": "Ru(C2H5)Cp(CO)2 + Si(OH)3(Si(OH)3) → Ru(Si(OH)3)(C2H5)(CO)2 + Si(OH)3(cyclo[CHCHCHCHCH]) (Cp is cyclopentadienyl, C5H5)", "ωB97M-V": 73.4, "PW6B95-D3(BJ)": 80.5, "PBE0-D3(BJ)": 75.3, "r²SCAN-D4": 66.2}, {"member": "Ru(C2H5)Cp(CO)2 + Si(OH)3(Si(OH)3) → Ru(Si(OH)3)Cp(CO)2 + Si(OH)3(CH2CH3) (Cp is cyclopentadienyl, C5H5)", "note": "Its own record has doubts.", "ωB97M-V": -160.5, "PW6B95-D3(BJ)": -149.3, "PBE0-D3(BJ)": -150.3, "r²SCAN-D4": -148.4}, {"member": "Ru(cyclo[CHCHCHCHN])(EtCp) + Si(OH)3(Si(OH)3) → Ru(Si(OH)3)(EtCp) + Si(OH)3(cyclo[NCHCHCHCH]) (EtCp is ethylcyclopentadienyl, C7H9)", "note": "In the product the new group has bent back and binds the metal again (Ru–O 2.19 Å, order 0.32), which lowers its enthalpy and entropy. A surface may not allow that, unless it's by a neighbouring group of the site itself.", "ωB97M-V": 134.9, "PW6B95-D3(BJ)": 139.6, "PBE0-D3(BJ)": 142.8, "r²SCAN-D4": 131.6}, {"member": "Ru(cyclo[CHCHCHCHN])(EtCp) + Si(OH)3(Si(OH)3) → Ru(cyclo[CHCHCHCHN])(Si(OH)3) + Si(OH)3(cyclo[C(CH2CH3)CHCHCHCH]) (EtCp is ethylcyclopentadienyl, C7H9)", "note": "In the product the new group has bent back and binds the metal again (Ru–O 2.21 Å, order 0.32), which lowers its enthalpy and entropy. A surface may not allow that, unless it's by a neighbouring group of the site itself.", "ωB97M-V": 281.0, "PW6B95-D3(BJ)": 292.3, "PBE0-D3(BJ)": 290.3, "r²SCAN-D4": 278.9}, {"member": "RuCp2 + Si(OH)3(Si(OH)3) → Ru(Si(OH)3)Cp + Si(OH)3(cyclo[CHCHCHCHCH]) (Cp is cyclopentadienyl, C5H5)", "note": "In the product the new group has bent back and binds the metal again (Ru–O 2.20 Å, order 0.32), which lowers its enthalpy and entropy. A surface may not allow that, unless it's by a neighbouring group of the site itself.", "ωB97M-V": 273.5, "PW6B95-D3(BJ)": 283.7, "PBE0-D3(BJ)": 282.5, "r²SCAN-D4": 273.1}, {"member": "Si(CH3)2(N(CH3)2)2 + Si(OH)3(Si(OH)3) → Si(CH3)2(N(CH3)2)(Si(OH)3) + Si(OH)3(N(CH3)2)", "note": "Its own record has doubts.", "ωB97M-V": -6.7, "PW6B95-D3(BJ)": -7.1, "PBE0-D3(BJ)": -7.7, "r²SCAN-D4": -7.0}, {"member": "Si(CH3)3(N(CH3)2) + Si(OH)3(Si(OH)3) → Si(CH3)3(Si(OH)3) + Si(OH)3(N(CH3)2)", "note": "Its own record has doubts.", "ωB97M-V": -17.1, "PW6B95-D3(BJ)": -18.7, "PBE0-D3(BJ)": -19.5, "r²SCAN-D4": -18.2}, {"member": "Si(CH3)3(NHSi(CH3)3) + Si(OH)3(Si(OH)3) → Si(CH3)3(Si(OH)3) + Si(CH3)3(NHSi(OH)3)", "ωB97M-V": -16.8, "PBE0-D3(BJ)": -18.7, "r²SCAN-D4": -18.8}, {"member": "Si(CH3)3(OCH3) + Si(OH)3(Si(OH)3) → Si(CH3)3(Si(OH)3) + Si(OH)3(OCH3)", "ωB97M-V": -14.1, "PW6B95-D3(BJ)": -15.1, "PBE0-D3(BJ)": -16.4, "r²SCAN-D4": -15.0}, {"member": "Si(OCH3)3(CH2CH2CH3) + Si(OH)3(Si(OH)3) → Si(OCH3)2(Si(OH)3)(CH2CH2CH3) + Si(OH)3(OCH3)", "ωB97M-V": -1.3, "PBE0-D3(BJ)": -2.2, "r²SCAN-D4": -1.2}, {"member": "SiCl(CH3)3 + Si(OH)3(Si(OH)3) → Si(CH3)3(Si(OH)3) + SiCl(OH)3", "ωB97M-V": 10.0, "PW6B95-D3(BJ)": 9.3, "PBE0-D3(BJ)": 7.8, "r²SCAN-D4": 7.8}, {"member": "SiCl3(CH2CH2CH3) + Si(OH)3(Si(OH)3) → Si(OH)3(SiCl2(CH2CH2CH3)) + SiCl(OH)3", "ωB97M-V": -16.5, "PW6B95-D3(BJ)": -18.1, "PBE0-D3(BJ)": -17.8, "r²SCAN-D4": -18.1}, {"member": "WCl5 + Si(OH)3(Si(OH)3) → W(Si(OH)3)Cl4 + SiCl(OH)3", "note": "In the product the new group has bent back and binds the metal again (W–O 2.35 Å, order 0.27), which lowers its enthalpy and entropy. A surface may not allow that, unless it's by a neighbouring group of the site itself. Its own record has other doubts.", "ωB97M-V": -80.7, "PW6B95-D3(BJ)": -69.4, "PBE0-D3(BJ)": -63.0, "r²SCAN-D4": -59.7}, {"member": "WF6 + Si(OH)3(Si(OH)3) → W(Si(OH)3)F5 + SiF(OH)3", "ωB97M-V": -31.6, "PW6B95-D3(BJ)": -29.6, "PBE0-D3(BJ)": -17.6, "r²SCAN-D4": -11.3}]}, {"quantity": "the enthalpy of the fastest path's highest saddle over the free reactants at 298 K, in kJ/mol", "methods_and_checks": ["Single points in def2-TZVPD in PySCF, on ωB97X-D3(BJ) structures (or in a few cases ωB97X-V's) that the learned potential OrbMol-v2 proposed, with harmonic thermal terms. Each is one reaction of free molecules in the gas, which was listed by rule, and the pair may react faster in another way. Against measurements on small molecules, ωB97M-V missed three of our five marks. Its reaction enthalpies are off by 7 kJ/mol on average (8%) in 27 cases with no transition metal, which passed, and by 20 (24%) in 14 with one, which missed. Its 16 rates of abstraction are off threefold on average, which passed. Its 12 other rates are off twentyfold, and their changes between like cases by 106%, which missed. The worst are its only two of transition metals: Ti(NMe2)4 with NH3 is ten million times too slow, for no known reason, and Fe(CO)4 with H2, which changes spin, 20,000 times too fast. Its 20 activation energies are off by 7 kJ/mol (42%), which missed. In that order CCSD(T), which lacks that Ti case, is off by 6%, 16%, elevenfold, eightfold and 21%. Four more cases have no calculated rate. Nearly all the rates are of silanes and germanes, and none is of Mo, W, Ru, Rh or Ir, nor of an exchange between centres, a silylation, an addition to an oxo or a transfer of O. The second reactant is a small molecule that stands for one site of a surface, and its other groups only cap the bonds that would go on into the solid. It's free in the gas, so it lacks the solid's stiffness, crowding and neighbouring sites, and a cap that bends round and binds can set a value or a trend. Each molecule is taken as a monomer, though some dimerise, as many of Al's do. No site's model was checked against a measurement on a surface. So a small difference between two sites may be chance."]}]}